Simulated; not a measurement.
{"property": "how strain changes a point defect's energies", "host": "polar Hf0.5Zr0.5O2 with its cations ordered", "formula": "HfZrO4", "defect": "Ga on a site of Hf paired with W on a site of Hf", "symbol": "Ga_Hf–W_Hf", "method": "Plane-wave PAW DFT, in a supercell of 144 sites with one k-point away from Γ, Gaussian smearing of 0.01 eV and no symmetry, at 0 K and without vibrations, dispersion or spin–orbit coupling. Each charge starts from its own lowest site, structure and spin, which a search of many sites, rebonded shapes and random moves had found in r²SCAN and HSE06, without strain and with an older build. HSE06 relaxed the atoms to 0.005 eV/Å without strain, and to 0.01 at each strain of the series. DD-r²SCAN and r²SCAN each moved the atoms again, without strain. Each method has its own lattice and elastic constants, and its cutoff's middle is 510 eV in HSE06, 570 eV in DD-r²SCAN and 570 eV in r²SCAN. DD-r²SCAN is a dielectric-dependent global hybrid on r²SCAN, whose 20.5% of exact exchange is the inverse of r²SCAN's optical permittivity. Each relaxed cell was searched for lower electronic states, with an open shell's net spin held. A strained one starts from the unstrained structure and magnetic order, so another form may come lower under strain. Dipoles come from the stress less the perfect supercell's, averaged over the defect's own symmetry. Charged formation energies have Kumagai and Oba's correction, with r²SCAN's static permittivity and its slope in the strain. Their dipoles take the band edge's own slope, in place of the program's estimated offset.", "known_error": "Against measurements, and as a share of their mean size, HSE06 missed the volumes of 12 dopants in Si, Ge, GaAs and diamond by 20% on average, the pressure shifts of 16 levels in Si, Ge, GaAs and InP by 19%, and the traceless dipoles of 6 defects in Si and diamond by 26%, with every clear sign right. Most of those levels' shifts are largely the band's own. No other host was checked, and so no oxide or nitride.", "definitions": "Strain and stress are positive in tension. The conventional cell's a lies along x and its b in the plane of x and y, and tensors are listed as xx, yy, zz, yz, xz and xy. The elastic dipole is minus the formation energy's slope in the strain, with the atoms' chemical potentials fixed. The relaxation volume is that energy's slope in the pressure, where 1 Å³ is 6.24 meV/GPa. It's the crystal's change of volume at a fixed number of sites. An atom's listed neighbours are only its nearest, and may leave out bonds that are over about a tenth longer. A charged defect's values depend on where its electrons go, and have the Fermi level tied to the valence band's top unless they name the conduction band. Where a strain splits either edge, dipoles and slopes take its mean, while the series takes the highest valence state and the lowest conduction one. Under biaxial strain the crystal is a film on the named plane with a free face, and under uniaxial stress a bar along the named direction with free sides, both by linear elasticity. The values hold only for the printed form and its copies under the host's symmetry. Any form on an unlike site or along an unlike bond wasn't strained, though it can lie close in energy and have slopes of the other sign.", "notes": ["By the search it can also take the charge -7, -4, -2 and +2, at which it wasn't strained.", "All the methods share a supercell and k-point that needn't have the host's symmetry. Where an unpaired electron has nearly equal orbitals to choose from, that can pick one or turn the dipole.", "At a biaxial strain of +2% in HSE06, the charge +1 may have changed its form, as an atom moved 0.40 Å and its energy is 52 meV lower than the stresses account for.", "At a biaxial strain of +2% in HSE06, the charge 0 may have changed its form, as an atom moved 0.37 Å and its energy is 40 meV lower than the stresses account for."], "host_crystal": {"space_group": "Pc", "a_b_c_Å": {"HSE06": [5.256, 5.046, 5.072], "DD-r²SCAN": [5.242, 5.034, 5.059], "r²SCAN": [5.265, 5.051, 5.078]}, "β_in_HSE06_degrees": 90.2, "volume_per_atom_Å3": {"HSE06": 11.21, "DD-r²SCAN": 11.13, "r²SCAN": 11.25}, "bulk_modulus_GPa": {"HSE06": 215, "DD-r²SCAN": 227, "r²SCAN": 214}, "elastic_constants_in_HSE06_GPa": {"C11": 370, "C12": 141, "C13": 105, "C22": 415, "C23": 132, "C25": 3, "C33": 406, "C35": 3, "C44": 95, "C46": -2, "C55": 88, "C66": 130}, "band_gap_eV": {"HSE06": 5.63, "DD-r²SCAN": 6.36, "r²SCAN": 4.47}, "gap_under_pressure_meV_per_GPa": {"HSE06": 10.9, "DD-r²SCAN": 13.5, "r²SCAN": 13.0}, "dipole_to_add_per_unit_charge_for_the_conduction_band_in_HSE06_eV": [-0.3, 3.6, 4.3, 0.0, 0.6, 0.0]}, "states": [{"charge": 1, "net_spin_μB": 0, "structure_in_HSE06": {"point_group_within_0.1_Å": "1", "in_words": "One W has 7 O at 1.82 to 2.22 Å, and lies on a site of Hf, which in the perfect crystal has 7 neighbours at a mean 2.15 Å. One Ga has 5 O at 1.94 to 2.06 Å and 1 O at 2.24 Å, and lies 0.23 Å from a site of Hf, which in the perfect crystal has 7 neighbours at a mean 2.15 Å. The host's other largest moves are O by 0.39 Å.", "nearest_atoms_Å": ["Ga 1.38 1.23 0.07", "W -1.38 -1.23 -0.07", "O -2.20 -2.73 -0.69", "O -0.61 -0.17 -1.38", "O 0.34 2.63 -0.78", "O -2.60 -0.32 1.13", "O 1.78 2.09 1.78", "O -0.89 -2.18 1.62", "O 2.98 2.15 -0.77", "O 0.30 -2.23 -0.66", "O 2.14 -0.14 -1.25", "O -0.06 0.10 1.02", "O -3.01 -0.31 -1.25", "O 2.55 -0.26 1.26"]}, "Bader_charges_and_volumes_in_HSE06": "W +3.24 e and 8.5 Å³; Ga +2.04 e and 7.5 Å³; the perfect host's Hf +2.78 e and 9.7 Å³; the perfect host's O -1.38 e and 11.9 Å³; the perfect host's Zr +2.74 e and 9.8 Å³", "elastic_dipole_eV": {"HSE06": [-0.5, -12.1, -11.0, 0.9, 2.1, 4.1], "DD-r²SCAN": [-2.0, -13.1, -11.9, 1.1, 2.3, 4.2], "r²SCAN": [-0.8, -11.3, -10.5, 1.0, 2.3, 4.0]}, "relaxation_volume_Å3": {"HSE06": -5.5, "DD-r²SCAN": -6.2, "r²SCAN": -5.4}, "relaxation_volume_with_the_Fermi_level_at_the_conduction_band_Å3": {"HSE06": -3.7, "DD-r²SCAN": -4.0, "r²SCAN": -3.3}, "slopes_of_the_formation_energy": {"meV_per_%_of_biaxial_strain": {"(0 0 1)": {"HSE06": 62, "DD-r²SCAN": 80, "r²SCAN": 57}}, "meV_per_%_of_strain_under_uniaxial_stress": {"[1 0 0]": {"HSE06": -48, "DD-r²SCAN": -41, "r²SCAN": -45}}}}, {"charge": 0, "net_spin_μB": 1, "structure_in_HSE06": {"point_group_within_0.04_Å": "1", "in_words": "One W has 7 O at 1.90 to 2.27 Å, and lies on a site of Hf, which in the perfect crystal has 7 neighbours at a mean 2.15 Å. One Ga has 5 O at 1.93 to 2.07 Å and 1 O at 2.23 Å, and lies 0.22 Å from a site of Hf, which in the perfect crystal has 7 neighbours at a mean 2.15 Å. The host's other largest moves are O by 0.40 Å. The largest moments, in μB, are 0.76 on W.", "nearest_atoms_Å": ["W -1.37 1.25 -0.06", "Ga 1.37 -1.25 0.06", "O -0.59 0.18 -1.42", "O -2.26 2.80 -0.79", "O 0.35 -2.65 -0.79", "O 1.78 -2.12 1.77", "O -0.88 2.15 1.63", "O -2.69 0.31 1.18", "O 2.99 -2.17 -0.78", "O 0.29 2.27 -0.73", "O 2.15 0.13 -1.25", "O -0.09 -0.17 1.05", "O 2.54 0.23 1.25", "O -3.02 0.27 -1.27"]}, "Bader_charges_and_volumes_in_HSE06": "W +2.90 e and 9.6 Å³; Ga +2.04 e and 7.5 Å³", "elastic_dipole_eV": {"HSE06": [-3.6, -9.1, -8.9, -2.2, 2.6, -2.9], "DD-r²SCAN": [-4.3, -9.5, -9.2, -2.4, 2.6, -3.0], "r²SCAN": [-3.2, -8.0, -8.1, -2.2, 2.6, -2.9]}, "relaxation_volume_Å3": {"HSE06": -5.2, "DD-r²SCAN": -5.3, "r²SCAN": -4.8}, "slopes_of_the_formation_energy": {"meV_per_%_of_biaxial_strain": {"(0 0 1)": {"HSE06": 75, "DD-r²SCAN": 83, "r²SCAN": 64}}, "meV_per_%_of_strain_under_uniaxial_stress": {"[1 0 0]": {"HSE06": -5, "DD-r²SCAN": -2, "r²SCAN": -7}}}}, {"charge": -1, "net_spin_μB": 2, "structure_in_HSE06": {"point_group_within_0.04_Å": "1", "in_words": "One W has 7 O at 1.99 to 2.29 Å, and lies on a site of Hf, which in the perfect crystal has 7 neighbours at a mean 2.15 Å. One Ga has 5 O at 1.93 to 2.09 Å and 1 O at 2.25 Å, and lies 0.19 Å from a site of Hf, which in the perfect crystal has 7 neighbours at a mean 2.15 Å. The largest moments, in μB, are 1.52 on W.", "nearest_atoms_Å": ["W -1.35 1.22 -0.04", "Ga 1.35 -1.23 0.04", "O 0.36 -2.67 -0.78", "O 1.78 -2.11 1.75", "O -0.50 0.09 -1.43", "O -0.84 2.22 1.66", "O -2.28 2.90 -0.77", "O 2.98 -2.15 -0.78", "O -0.09 -0.16 1.07", "O -2.75 0.29 1.19", "O 2.20 0.17 -1.26", "O 0.31 2.31 -0.80", "O 2.53 0.26 1.25", "O -3.00 0.27 -1.31"]}, "Bader_charges_and_volumes_in_HSE06": "W +2.51 e and 10.9 Å³; Ga +2.03 e and 7.6 Å³", "elastic_dipole_eV": {"HSE06": [-3.8, -4.2, -4.7, -1.3, 1.9, -1.9], "DD-r²SCAN": [-4.3, -4.3, -4.6, -1.6, 1.9, -2.0], "r²SCAN": [-3.6, -3.7, -4.1, -1.2, 1.7, -1.9]}, "relaxation_volume_Å3": {"HSE06": -3.2, "DD-r²SCAN": -3.1, "r²SCAN": -2.9}, "relaxation_volume_with_the_Fermi_level_at_the_conduction_band_Å3": {"HSE06": -4.9, "DD-r²SCAN": -5.3, "r²SCAN": -5.0}, "slopes_of_the_formation_energy": {"meV_per_%_of_biaxial_strain": {"(0 0 1)": {"HSE06": 53, "DD-r²SCAN": 58, "r²SCAN": 48}}, "meV_per_%_of_strain_under_uniaxial_stress": {"[1 0 0]": {"HSE06": 17, "DD-r²SCAN": 21, "r²SCAN": 18}}}}], "levels": [{"transition": "(+1/0)", "above_the_valence_band_eV": {"HSE06": 3.34, "DD-r²SCAN": 3.62, "r²SCAN": 2.71}, "growth_of_its_distance_from_the_valence_band_meV_per_GPa": {"HSE06": 2, "DD-r²SCAN": 5, "r²SCAN": 4}, "growth_of_its_distance_from_the_conduction_band_meV_per_GPa": {"HSE06": 9, "DD-r²SCAN": 8, "r²SCAN": 9}}, {"transition": "(0/-1)", "above_the_valence_band_eV": {"HSE06": 3.82, "DD-r²SCAN": 4.1, "r²SCAN": 3.12}, "growth_of_its_distance_from_the_valence_band_meV_per_GPa": {"HSE06": 13, "DD-r²SCAN": 14, "r²SCAN": 12}, "growth_of_its_distance_from_the_conduction_band_meV_per_GPa": {"HSE06": -2, "DD-r²SCAN": 0, "r²SCAN": 1}}], "agreement_of_the_methods": "Each of the defect's volumes and slopes has 3 methods. Of the 13 that aren't close to zero, they agree on every sign, and their range is a median 16% of the largest size. They agree on the order of the charges' volumes.", "series_in_HSE06": {"hydrostatic_pressure": {"volume_change_%": [-1.5, 0.0, 1.5], "pressure_GPa": [3.38, 0.0, -3.06], "band_gap_eV": [5.668, 5.627, 5.598], "charge_+1": {"change_in_formation_energy_meV": [-124, 0, 87], "the_same_at_the_conduction_band_meV": [-82, 0, 59], "mean_distance_from_W_to_its_4_nearest_O_Å": [1.907, 1.902, 1.892], "mean_distance_from_Ga_to_its_5_nearest_O_Å": [2.003, 2.006, 2.007]}, "charge_0": {"change_in_formation_energy_meV": [-114, 0, 94], "mean_distance_from_W_to_its_5_nearest_O_Å": [1.98, 1.983, 1.983], "mean_distance_from_Ga_to_its_5_nearest_O_Å": [2.01, 2.013, 2.016]}, "charge_-1": {"change_in_formation_energy_meV": [-70, 0, 59], "mean_distance_from_W_to_its_6_nearest_O_Å": [2.071, 2.076, 2.081], "mean_distance_from_Ga_to_its_5_nearest_O_Å": [2.019, 2.021, 2.023]}, "(+1/0)_above_the_valence_band_eV": [3.346, 3.336, 3.343], "(0/-1)_above_the_valence_band_eV": [3.866, 3.822, 3.786]}, "biaxial_strain_on_(0 0 1)": {"strain_%": [-2.0, -1.0, 0.0, 1.0, 2.0], "stress_GPa": [-10.21, -4.89, 0.0, 4.36, 8.01], "volume_change_per_unit_strain": 1.42, "band_gap_eV": [5.648, 5.638, 5.627, 5.625, 5.643], "rise_of_the_valence_top_beyond_its_mean_slope_meV": [0, -1, 0, -4, -19], "charge_+1": {"change_in_formation_energy_meV": [-225, -89, 0, 21, -154], "the_same_at_the_conduction_band_meV": [-204, -78, 0, 19, -138], "mean_distance_from_W_to_its_4_nearest_O_Å": [1.923, 1.914, 1.902, 1.882, 1.86], "mean_distance_from_Ga_to_its_5_nearest_O_Å": [2.008, 2.007, 2.006, 2.002, 1.994]}, "charge_0": {"change_in_formation_energy_meV": [-232, -97, 0, 47, -63], "mean_distance_from_W_to_its_5_nearest_O_Å": [1.982, 1.983, 1.983, 1.978, 1.961], "mean_distance_from_Ga_to_its_5_nearest_O_Å": [2.015, 2.014, 2.013, 2.011, 2.005]}, "charge_-1": {"change_in_formation_energy_meV": [-185, -73, 0, 33, 24], "mean_distance_from_W_to_its_6_nearest_O_Å": [2.068, 2.072, 2.076, 2.079, 2.077], "mean_distance_from_Ga_to_its_5_nearest_O_Å": [2.036, 2.025, 2.021, 2.018, 2.016]}, "(+1/0)_above_the_valence_band_eV": [3.329, 3.329, 3.336, 3.362, 3.428], "(0/-1)_above_the_valence_band_eV": [3.869, 3.847, 3.822, 3.809, 3.909]}, "uniaxial_stress_along_[1 0 0]": {"strain_%": [-1.0, 0.0, 1.0], "stress_GPa": [-3.24, 0.0, 2.98], "volume_change_per_unit_strain": 0.55, "band_gap_eV": [5.607, 5.627, 5.648], "charge_+1": {"change_in_formation_energy_meV": [39, 0, -62], "the_same_at_the_conduction_band_meV": [19, 0, -41], "mean_distance_from_W_to_its_4_nearest_O_Å": [1.91, 1.902, 1.891], "mean_distance_from_Ga_to_its_5_nearest_O_Å": [2.007, 2.006, 2.003]}, "charge_0": {"change_in_formation_energy_meV": [-3, 0, -15], "mean_distance_from_W_to_its_5_nearest_O_Å": [1.984, 1.983, 1.98], "mean_distance_from_Ga_to_its_5_nearest_O_Å": [2.014, 2.013, 2.011]}, "charge_-1": {"change_in_formation_energy_meV": [-27, 0, 8], "mean_distance_from_W_to_its_6_nearest_O_Å": [2.077, 2.076, 2.075], "mean_distance_from_Ga_to_its_5_nearest_O_Å": [2.023, 2.021, 2.019]}, "(+1/0)_above_the_valence_band_eV": [3.294, 3.336, 3.384], "(0/-1)_above_the_valence_band_eV": [3.799, 3.822, 3.845]}}, "run_times": ["HSE06 relaxation and search for lower states of the perfect supercell, in the DFT code (144 atoms): 38 s on one H100.", "HSE06 relaxation and search for lower states, in the DFT code (144 atoms): 1,682 s on 16 vCPUs (AMD EPYC 9755).", "HSE06 relaxations and searches for lower states under strain of the perfect supercell, in the DFT code, 2 runs (144 atoms): 71 to 140 s each on one H200.", "HSE06 relaxations and searches for lower states under strain of the perfect supercell, in the DFT code (144 atoms): 72 s on one H100.", "HSE06 relaxations and searches for lower states under strain, in the DFT code, 3 runs (144 atoms): 252 to 355 s each on one H100.", "HSE06 relaxation and search for lower states, in the DFT code, 4 runs (144 atoms): 36 to 58 s each on one H100.", "DD-r²SCAN relaxation and search for lower states of the perfect supercell, in the DFT code (144 atoms): 51 s on one H100.", "DD-r²SCAN relaxation and search for lower states, in the DFT code, 3 runs (144 atoms): 45 to 63 s each on one H100.", "r²SCAN relaxation and search for lower states of the perfect supercell, in the DFT code (144 atoms): 185 s on 8 vCPUs (AMD EPYC).", "r²SCAN relaxation and search for lower states, in the DFT code, 3 runs (144 atoms): 379 to 467 s each on 8 vCPUs (AMD EPYC 9755)."]}